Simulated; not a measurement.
{"series": "Wet etching of Si(SiH₃)₂(OH)–SiH₃ by HF", "what_changes": "the number of explicit waters", "about": "These values are gathered from the members' own records, and the series may have further members that aren't given here. A pair of members is compared in the methods that have both. The methods disagree on it if two put it in opposite orders, each by more than any stated margin, and it's otherwise too close to tell if one is within that margin. Signs are counted likewise. A percentage is null where the mean size is within the margin. Agreement between methods doesn't show that they're right.", "quantities": [{"quantity": "the free-energy barrier at 25 °C, in kJ/mol, as the largest rise from the separate reactants, their complex or an intermediate", "methods_and_checks": ["Each cluster is a free molecule, whose name gives the bond that breaks after a dash, or as atoms 1 and 2 of its SMILES, and one step's rate isn't a film's etch rate. The functionals' values are def2-TZVPD single points by PySCF 2.15.1, in SMD water unless another continuum is named, on B3LYP-D4's structures, which a learned potential proposed, and with B3LYP-D4's vibrations. Any CCSD(T) is Psi4 1.11's DLPNO, with MP2's correction to the basis limit and ωB97M-V's solvation. The separate reactants are the cluster alone, and the etchant with its waters, each at 1 mol/L but for water, which is pure. Every method's barrier is along the path whose top is the lowest found by ωB97M-V, though it may start from a minimum beside that path, and every method's highest free energy is on that same path, which needn't be the lowest by the other methods. These calculations missed their check against measurements. ωB97M-V's barriers are 13 kJ/mol (17%) off on average for molecules in water, and order 49 of 53 clearly different pairs rightly, but its differences are about as far off as the measured ones are large. Against films' etch rates it's 27 kJ/mol (30%) off for Si, Ge and their compounds, and 44 (54%) too low for metals' oxides. It orders only 24 of 35 clear pairs of films rightly, and wrongly makes nitride faster than silica in dilute HF, and Ge slower than Si in H₂O₂."], "members": [{"member": "no further water molecules", "note": "Direct.", "ωB97M-V": 160.6, "PBE0-D3(BJ)": 162.9, "r²SCAN-D4": 146.3, "LC-ωPBE-D3(BJ)": 165.7, "CCSD(T)": 177.0, "ωB97M-V in C-PCM": 163.1}, {"member": "2 further water molecules", "note": "Associative.", "ωB97M-V": 105.9, "PBE0-D3(BJ)": 109.2, "r²SCAN-D4": 102.8, "LC-ωPBE-D3(BJ)": 124.7, "CCSD(T)": 121.1, "ωB97M-V in C-PCM": 120.6}, {"member": "3 further water molecules", "note": "Associative.", "ωB97M-V": 93.2, "PBE0-D3(BJ)": 97.1, "r²SCAN-D4": 93.0, "LC-ωPBE-D3(BJ)": 110.1, "CCSD(T)": 105.8, "ωB97M-V in C-PCM": 105.5}, {"member": "4 further water molecules", "note": "Associative.", "ωB97M-V": 90.2, "PBE0-D3(BJ)": 94.5, "r²SCAN-D4": 90.7, "LC-ωPBE-D3(BJ)": 109.8, "ωB97M-V in C-PCM": 103.9}, {"member": "6 further water molecules", "note": "Associative.", "ωB97M-V": 93.4, "PBE0-D3(BJ)": 98.8, "r²SCAN-D4": 93.6, "LC-ωPBE-D3(BJ)": 114.9, "ωB97M-V in C-PCM": 106.3}], "agreement": {"margin": 4.0, "all methods": {"on_each_member's_sign": {"agree": 5, "disagree": 0}, "on_each_pair's_order": {"agree": 7, "disagree": 0, "too_close_to_tell": 3}}, "PBE0-D3(BJ) against ωB97M-V": {"on_each_member's_sign": {"agree": 5, "disagree": 0}, "on_each_pair's_order": {"agree": 7, "disagree": 0, "too_close_to_tell": 3}, "mean_difference": 3.84, "mean_absolute_difference_as_percent_of_the_mean_size": 3.5, "mean_absolute_difference_in_changes_between_members_as_percent_of_their_mean_size": 4.7}, "r²SCAN-D4 against ωB97M-V": {"on_each_member's_sign": {"agree": 5, "disagree": 0}, "on_each_pair's_order": {"agree": 7, "disagree": 0, "too_close_to_tell": 3}, "mean_difference": -3.38, "mean_absolute_difference_as_percent_of_the_mean_size": 3.4, "mean_absolute_difference_in_changes_between_members_as_percent_of_their_mean_size": 21.4}, "LC-ωPBE-D3(BJ) against ωB97M-V": {"on_each_member's_sign": {"agree": 5, "disagree": 0}, "on_each_pair's_order": {"agree": 7, "disagree": 0, "too_close_to_tell": 3}, "mean_difference": 16.4, "mean_absolute_difference_as_percent_of_the_mean_size": 15.1, "mean_absolute_difference_in_changes_between_members_as_percent_of_their_mean_size": 23.1}, "ωB97M-V in C-PCM against ωB97M-V": {"on_each_member's_sign": {"agree": 5, "disagree": 0}, "on_each_pair's_order": {"agree": 7, "disagree": 0, "too_close_to_tell": 3}, "mean_difference": 11.2, "mean_absolute_difference_as_percent_of_the_mean_size": 10.3, "mean_absolute_difference_in_changes_between_members_as_percent_of_their_mean_size": 16.8}, "CCSD(T) against ωB97M-V": {"on_each_member's_sign": {"agree": 3, "disagree": 0}, "on_each_pair's_order": {"agree": 3, "disagree": 0}, "mean_difference": 14.7, "mean_absolute_difference_as_percent_of_the_mean_size": 12.3, "mean_absolute_difference_in_changes_between_members_as_percent_of_their_mean_size": 5.6}}}, {"quantity": "the path's highest free energy above the separate reactants at 25 °C, in kJ/mol", "methods_and_checks": ["Each cluster is a free molecule, whose name gives the bond that breaks after a dash, or as atoms 1 and 2 of its SMILES, and one step's rate isn't a film's etch rate. The functionals' values are def2-TZVPD single points by PySCF 2.15.1, in SMD water unless another continuum is named, on B3LYP-D4's structures, which a learned potential proposed, and with B3LYP-D4's vibrations. Any CCSD(T) is Psi4 1.11's DLPNO, with MP2's correction to the basis limit and ωB97M-V's solvation. The separate reactants are the cluster alone, and the etchant with its waters, each at 1 mol/L but for water, which is pure. Every method's barrier is along the path whose top is the lowest found by ωB97M-V, though it may start from a minimum beside that path, and every method's highest free energy is on that same path, which needn't be the lowest by the other methods. These calculations missed their check against measurements. ωB97M-V's barriers are 13 kJ/mol (17%) off on average for molecules in water, and order 49 of 53 clearly different pairs rightly, but its differences are about as far off as the measured ones are large. Against films' etch rates it's 27 kJ/mol (30%) off for Si, Ge and their compounds, and 44 (54%) too low for metals' oxides. It orders only 24 of 35 clear pairs of films rightly, and wrongly makes nitride faster than silica in dilute HF, and Ge slower than Si in H₂O₂."], "members": [{"member": "no further water molecules", "ωB97M-V": 160.6, "PBE0-D3(BJ)": 162.9, "r²SCAN-D4": 146.3, "LC-ωPBE-D3(BJ)": 165.7, "CCSD(T)": 177.0, "ωB97M-V in C-PCM": 163.1}, {"member": "2 further water molecules", "ωB97M-V": 105.9, "PBE0-D3(BJ)": 109.2, "r²SCAN-D4": 102.8, "LC-ωPBE-D3(BJ)": 124.7, "CCSD(T)": 121.1, "ωB97M-V in C-PCM": 120.6}, {"member": "3 further water molecules", "ωB97M-V": 93.2, "PBE0-D3(BJ)": 97.1, "r²SCAN-D4": 93.0, "LC-ωPBE-D3(BJ)": 110.1, "CCSD(T)": 105.8, "ωB97M-V in C-PCM": 105.5}, {"member": "4 further water molecules", "ωB97M-V": 90.2, "PBE0-D3(BJ)": 94.5, "r²SCAN-D4": 90.7, "LC-ωPBE-D3(BJ)": 109.8, "ωB97M-V in C-PCM": 103.9}, {"member": "6 further water molecules", "ωB97M-V": 93.4, "PBE0-D3(BJ)": 98.8, "r²SCAN-D4": 93.6, "LC-ωPBE-D3(BJ)": 114.9, "ωB97M-V in C-PCM": 106.3}], "agreement": {"margin": 4.0, "all methods": {"on_each_member's_sign": {"agree": 5, "disagree": 0}, "on_each_pair's_order": {"agree": 7, "disagree": 0, "too_close_to_tell": 3}}, "PBE0-D3(BJ) against ωB97M-V": {"on_each_member's_sign": {"agree": 5, "disagree": 0}, "on_each_pair's_order": {"agree": 7, "disagree": 0, "too_close_to_tell": 3}, "mean_difference": 3.84, "mean_absolute_difference_as_percent_of_the_mean_size": 3.5, "mean_absolute_difference_in_changes_between_members_as_percent_of_their_mean_size": 4.7}, "r²SCAN-D4 against ωB97M-V": {"on_each_member's_sign": {"agree": 5, "disagree": 0}, "on_each_pair's_order": {"agree": 7, "disagree": 0, "too_close_to_tell": 3}, "mean_difference": -3.38, "mean_absolute_difference_as_percent_of_the_mean_size": 3.4, "mean_absolute_difference_in_changes_between_members_as_percent_of_their_mean_size": 21.4}, "LC-ωPBE-D3(BJ) against ωB97M-V": {"on_each_member's_sign": {"agree": 5, "disagree": 0}, "on_each_pair's_order": {"agree": 7, "disagree": 0, "too_close_to_tell": 3}, "mean_difference": 16.4, "mean_absolute_difference_as_percent_of_the_mean_size": 15.1, "mean_absolute_difference_in_changes_between_members_as_percent_of_their_mean_size": 23.1}, "ωB97M-V in C-PCM against ωB97M-V": {"on_each_member's_sign": {"agree": 5, "disagree": 0}, "on_each_pair's_order": {"agree": 7, "disagree": 0, "too_close_to_tell": 3}, "mean_difference": 11.2, "mean_absolute_difference_as_percent_of_the_mean_size": 10.3, "mean_absolute_difference_in_changes_between_members_as_percent_of_their_mean_size": 16.8}, "CCSD(T) against ωB97M-V": {"on_each_member's_sign": {"agree": 3, "disagree": 0}, "on_each_pair's_order": {"agree": 3, "disagree": 0}, "mean_difference": 14.7, "mean_absolute_difference_as_percent_of_the_mean_size": 12.3, "mean_absolute_difference_in_changes_between_members_as_percent_of_their_mean_size": 5.6}}}]}